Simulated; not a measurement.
{"series": "Adsorption of H2O on hydroxylated (0001) faces of semiconductors", "what_changes": "the compound", "about": "These values are gathered from the members' own records, and the series may have further members that aren't given here. A pair of members is compared in the methods that have both. The methods disagree on it if two put it in opposite orders, each by more than any stated margin, and it's otherwise too close to tell if one is within that margin. Signs are counted likewise. A percentage is null where the mean size is within the margin. Agreement between methods doesn't show that they're right.", "quantities": [{"quantity": "adsorption energy, in eV", "methods_and_checks": ["Plane-wave PAW DFT, with one adsorbate in a periodic slab's cell. A learned potential proposed the poses, r²SCAN+rVV10 relaxed the best, and the other functionals took its lowest structure, which they relaxed again on metals and left as it was elsewhere, so another form may be lower in them. Each value is for the lowest structure found in which the adsorbate stays whole, counted from the clean slab and the free adsorbate, and is negative for binding. A member that reacted in every start, or in effect in its lowest structure, is missing. Reactions weren't searched for and no barrier was calculated, so a member with no remark on a lower product may be only metastable too. Members can also differ in their cell, as each one's coverage shows, and unlike surfaces in their slab's thickness and in how fully they're ended."], "members": [{"member": "4H-SiC(0001), with one OH on each top Si atom", "note": "1.0 per nm²; hydrogen-bonded; its class is unchecked against measurements", "r²SCAN+rVV10": -0.48, "rev-vdW-DF2": -0.43, "RPBE-D3": -0.33, "HSE06-D3": -0.44, "ωB97M-V": -0.4}, {"member": "AlN(0001), with OH on three in four of the top Al atoms and H₂O on the rest", "note": "1.0 per nm²; O bonded to the surface's H at 1.11 Å, hydrogen-bonded; counted from a metastable form of the clean slab; its class is unchecked against measurements", "r²SCAN+rVV10": -0.83, "rev-vdW-DF2": -0.75, "RPBE-D3": -0.65, "HSE06-D3": -0.79, "ωB97M-V": -0.63}, {"member": "GaN(0001), with OH on three in four of the top Ga atoms and H₂O on the rest", "note": "1.0 per nm²; hydrogen-bonded, with 1 O–H bond of the slab opened; counted from a metastable form of the clean slab; its class is unchecked against measurements", "r²SCAN+rVV10": -0.82, "rev-vdW-DF2": -0.75, "RPBE-D3": -0.65, "HSE06-D3": -0.77, "ωB97M-V": -0.63}, {"member": "hydroxylated wurtzite ZnO(0001), with 5.6 bridging OH per nm²", "note": "0.9 per nm²; O bonded to the surface's Zn at 2.02 Å, hydrogen-bonded, with 4 Zn–O bonds of the slab opened; its class is unchecked against measurements", "r²SCAN+rVV10": -1.16, "rev-vdW-DF2": -1.1, "RPBE-D3": -1.22, "HSE06-D3": -1.19, "ωB97M-V": -1.05}], "agreement": {"margin": 0.05, "all methods": {"on_each_member's_sign": {"agree": 4, "disagree": 0}, "on_each_pair's_order": {"agree": 5, "disagree": 0, "too_close_to_tell": 1}}, "rev-vdW-DF2 against r²SCAN+rVV10": {"on_each_member's_sign": {"agree": 4, "disagree": 0}, "on_each_pair's_order": {"agree": 5, "disagree": 0, "too_close_to_tell": 1}, "mean_difference": 0.065, "mean_absolute_difference_as_percent_of_the_mean_size": 7.9, "mean_absolute_difference_in_changes_between_members_as_percent_of_their_mean_size": 4.9}, "RPBE-D3 against r²SCAN+rVV10": {"on_each_member's_sign": {"agree": 4, "disagree": 0}, "on_each_pair's_order": {"agree": 5, "disagree": 0, "too_close_to_tell": 1}, "mean_difference": 0.11, "mean_absolute_difference_as_percent_of_the_mean_size": 17.0, "mean_absolute_difference_in_changes_between_members_as_percent_of_their_mean_size": 36.1}, "HSE06-D3 against r²SCAN+rVV10": {"on_each_member's_sign": {"agree": 4, "disagree": 0}, "on_each_pair's_order": {"agree": 5, "disagree": 0, "too_close_to_tell": 1}, "mean_difference": 0.025, "mean_absolute_difference_as_percent_of_the_mean_size": 4.9, "mean_absolute_difference_in_changes_between_members_as_percent_of_their_mean_size": 11.7}, "ωB97M-V against r²SCAN+rVV10": {"on_each_member's_sign": {"agree": 4, "disagree": 0}, "on_each_pair's_order": {"agree": 5, "disagree": 0, "too_close_to_tell": 1}, "mean_difference": 0.145, "mean_absolute_difference_as_percent_of_the_mean_size": 17.6, "mean_absolute_difference_in_changes_between_members_as_percent_of_their_mean_size": 21.5}}}]}